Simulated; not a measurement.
{"reaction": "Hf(N(CH3)2)3Cp + cyclo[NHSiH2NHSiH2] → Hf(cyclo[NSiH2NHSiH2])(N(CH3)2)2Cp + HN(CH3)2", "site": "cyclo[NHSiH2NHSiH2] stands for a silazane ring of two Si. The surface is silicon nitride.", "what": "Exchange. It breaks Hf–N and H–N, and makes Hf–N and H–N.", "abbreviations": {"Cp": "cyclopentadienyl, C5H5"}, "about": "In area-selective deposition, unwanted growth often starts at a few sites or flaws of the surface that should stay bare. This is one first reaction at such a site, of a precursor, a fragment of one, an inhibitor, a co-reactant or a by-product. The second reactant is a small molecule that stands for one site of a surface, and its other groups only cap the bonds that would go on into the solid. It's free in the gas, so it lacks the solid's stiffness, crowding and neighbouring sites, and a cap that bends round and binds can set a value or a trend. Each molecule is taken as a monomer, though some dimerise, as many of Al's do. The entropies and rates are those of two free molecules, so they don't give a chance of sticking to a surface. The reaction was listed by rule, so the same pair may react faster in another way, and its molecules may never have been made. A complex may be held by a cap, and needn't be the lowest. Formulas show which atoms were joined at the start, and no multiple bonds.", "method": {"program": "PySCF 2.15.1, in Gaussian basis sets with density fitting. Elements beyond Kr have scalar-relativistic core potentials, and lighter ones no relativity.", "search": "The learned potential OrbMol-v2 searched each molecule's shapes, conformers and spins. It sought the path from random guesses with the bonds half made, and by drawing the free molecules together, and followed each saddle down on both sides. Isomers of one complex are taken to interconvert freely.", "structures": "The lowest few forms of each molecule and the lowest path's saddles were relaxed in ωB97X-D3(BJ), in def2-TZVP with def2-SVP on C and H. So were that path's intermediates, and the reactants' complex and the deepest one where the potential binds them by over 34 kJ/mol, in one whole spin. That functional also gave the harmonic vibrations (by finite differences), the dipoles, the Mayer bond orders and the Hirshfeld charges, whose free atoms are spherical, spin-restricted Hartree–Fock ones.", "energies": "Single points on those structures in def2-TZVPD, with no counterpoise correction. ωB97M-V is the main method, and each molecule has the spin that is lowest in it. Open shells are unrestricted, and so is a singlet saddle, pair's complex or molecule with a partly filled d shell, where ωB97X-D3(BJ) finds that lower. Those states were tested for stability only in that functional, from which the others start. The d⁰ molecules of Cr, Ru and Os were tested too, unless a doubt says otherwise, but are taken as open shells only where all four functionals prefer that by 8 kJ/mol or more, since exact exchange favours it. Other singlet molecules are restricted and untested. r²SCAN has no exact exchange, and usually puts barriers too low. Spin–orbit coupling is left out, but for the levels of free O, OH and halogen atoms, which are from separate first-order PBE0 runs in our DFT code.", "thermal_terms": "Ideal gases at 1 bar, of rigid rotors with unscaled harmonic vibrations, each in one conformer. The entropy of modes under about 100 cm⁻¹ is damped by Grimme's formula. All the methods share these terms.", "rates": "Transition-state theory from the free reactants over each saddle, with Eckart's tunnelling. That is in series with their meeting, as hard spheres 5 Å across, and with the products' parting, by detailed balance with such a meeting (or for a single product, with its falling apart at kT/h). They're forward rates, in the limit of high pressure, with any complex in a steady state. An error of 10 kJ/mol changes one eightfold at 300 °C. The shared entropies' error can be tenfold too, and isn't in the spread."}, "known_errors": ["Against measurements on small molecules, ωB97M-V missed three of our five marks. Its reaction enthalpies are off by 7 kJ/mol on average (8%) in 27 cases with no transition metal, which passed, and by 20 (24%) in 14 with one, which missed. Its 16 rates of abstraction are off threefold on average, which passed. Its 12 other rates are off twentyfold, and their changes between like cases by 106%, which missed. The worst are its only two of transition metals: Ti(NMe2)4 with NH3 is ten million times too slow, for no known reason, and Fe(CO)4 with H2, which changes spin, 20,000 times too fast. Its 20 activation energies are off by 7 kJ/mol (42%), which missed. In that order CCSD(T), which lacks that Ti case, is off by 6%, 16%, elevenfold, eightfold and 21%. Four more cases have no calculated rate. Nearly all the rates are of silanes and germanes, and none is of Mo, W, Ru, Rh or Ir, nor of an exchange between centres, a silylation, an addition to an oxo or a transfer of O.", "In 47 random cases with a rate, most of them small, a separate search from other random starts gave one over ten times higher in 1 (2%), by 300,000 times, and over ten times lower in 2.", "DFT refines only the potential's lowest saddle for a stage, unless that fails. ", "No site's model was checked against a measurement on a surface. So a small difference between two sites may be chance."], "molecules": {"Hf(N(CH3)2)3Cp": {"spin": "singlet", "reacting_bonds": ["Hf–N 2.05 Å, order 1.04"], "charges_e": ["Hf +0.63"], "dipole_D": 0.23, "symmetry_number": 1}, "cyclo[NHSiH2NHSiH2]": {"spin": "singlet", "reacting_bonds": ["H–N 1.00 Å, order 0.96"], "dipole_D": 0.0, "symmetry_number": 4}, "Hf(cyclo[NSiH2NHSiH2])(N(CH3)2)2Cp": {"spin": "singlet", "reacting_bonds": ["Hf–N 2.07 Å, order 0.98"], "charges_e": ["Hf +0.65"], "dipole_D": 0.91, "symmetry_number": 1}, "HN(CH3)2": {"spin": "singlet", "reacting_bonds": ["H–N 1.01 Å, order 0.98"], "dipole_D": 1.07, "symmetry_number": 1}}, "reaction_enthalpy_at_298_K_kJ_mol": {"ωB97M-V": -40.4, "PW6B95-D3(BJ)": -43.3, "PBE0-D3(BJ)": -41.4, "r²SCAN-D4": -38.5, "range": "4.8 kJ/mol, 12% of their mean size", "signs": "agree"}, "of_which_zero_point_kJ_mol": 5.3, "reaction_entropy_at_298_K_J_mol_K": -5.0, "ωB97M-V_reaction_free_energy_at_1_bar_kJ_mol": {"100 °C": -38.4, "200 °C": -37.5, "300 °C": -36.6, "400 °C": -35.5}, "paths": [{"whole_spin": "singlet", "tries": 224, "path": "The lowest found. A lower one may exist.", "stages": [{"saddle_between": "the reactants' complex and the products' complex, by descents on the potential, whose saddle is like this one", "imaginary_mode_cm-1": "886i", "enthalpy_over_the_free_reactants_at_298_K_kJ_mol": {"ωB97M-V": 7.1, "PW6B95-D3(BJ)": 6.0, "PBE0-D3(BJ)": 2.1, "r²SCAN-D4": 4.0, "range": "5.0 kJ/mol, of values near zero", "signs": "agree"}, "of_which_zero_point_kJ_mol": -0.9, "entropy_at_298_K_J_mol_K": -209.4, "parting": ["Hf–N 2.26 Å, order 0.61", "H–N 1.19 Å, order 0.51"], "forming": ["Hf–N 2.42 Å, order 0.47", "H–N 1.41 Å, order 0.30"], "other_bonds_between_the_two": ["Hf–H 2.29 Å, order 0.13"], "charge_on_the_first_reactants_atoms_e": 0.09, "structure_Å": "Hf 0.00 0.00 0.00; C 3.17 -0.76 0.00; H 3.91 -1.28 0.63; H 2.76 -1.49 -0.72; H 3.71 0.01 -0.59; N 2.10 -0.18 0.81; C 2.64 0.74 1.79; H 1.87 1.04 2.52; H 3.04 1.67 1.33; H 3.47 0.28 2.37; C 1.85 1.63 -1.84; H 2.32 1.76 -0.86; H 2.65 1.42 -2.57; H 1.41 2.61 -2.13; N 0.85 0.58 -1.81; C 0.18 0.49 -3.09; H 0.88 0.24 -3.91; H -0.61 -0.27 -3.06; H -0.31 1.45 -3.37; C -2.47 -1.82 -1.16; H -2.71 -2.85 -0.83; H -2.70 -1.77 -2.24; H -3.15 -1.14 -0.63; N -1.09 -1.49 -0.89; C -0.18 -2.46 -1.46; H -0.20 -2.47 -2.57; H -0.40 -3.49 -1.12; H 0.87 -2.24 -1.18; C -1.06 2.26 -0.25; H -0.85 2.80 -1.18; C -0.29 2.31 0.94; H 0.61 2.91 1.09; C -0.89 1.45 1.88; H -0.54 1.28 2.90; C -2.02 0.84 1.28; H -2.67 0.11 1.74; C -2.12 1.35 -0.04; H -2.87 1.08 -0.78; N -0.31 -3.24 3.52; H -0.74 -3.88 4.16; Si -0.07 -1.53 3.56; H 1.07 -1.03 4.37; H -1.27 -0.75 3.98; N 0.26 -1.55 1.84; H 1.31 -1.12 1.51; Si -0.13 -3.25 1.79; H 0.98 -4.09 1.26; H -1.37 -3.64 1.08"}], "lowest_complexes_found": [{"what": "the products' complex", "enthalpy_over_the_free_reactants_at_298_K_kJ_mol": {"ωB97M-V": -84.2, "PW6B95-D3(BJ)": -85.7, "PBE0-D3(BJ)": -77.9, "r²SCAN-D4": -71.8, "range": "13.9 kJ/mol, 17% of their mean size", "signs": "agree"}, "entropy_at_298_K_J_mol_K": -227.6, "parting": ["Hf–N 2.45 Å, order 0.35", "H–N 2.52 Å, order 0.00"], "forming": ["Hf–N 2.03 Å, order 1.17", "H–N 1.02 Å, order 0.91"], "other_bonds_between_the_two": ["Hf–Si 3.02 Å, order 0.17", "N–Si 2.08 Å, order 0.49"], "charge_on_the_first_reactants_atoms_e": 0.42}, {"what": "the reactants' complex", "enthalpy_over_the_free_reactants_at_298_K_kJ_mol": {"ωB97M-V": -52.3, "PW6B95-D3(BJ)": -57.5, "PBE0-D3(BJ)": -47.8, "r²SCAN-D4": -39.4, "range": "18.1 kJ/mol, 37% of their mean size", "signs": "agree"}, "entropy_at_298_K_J_mol_K": -224.7, "parting": ["Hf–N 2.08 Å, order 1.05", "H–N 1.01 Å, order 0.87"], "forming": ["Hf–N 2.35 Å, order 0.48", "H–N 2.60 Å, order 0.00"], "other_bonds_between_the_two": ["N–Si 1.99 Å, order 0.60"], "charge_on_the_first_reactants_atoms_e": 0.17}]}], "rates": {"°C": [100, 200, 300, 400], "log10_rate_constant_cm3_per_molecule_and_s": {"ωB97M-V": [-18.2, -17.8, -17.6, -17.4], "PW6B95-D3(BJ)": [-18.0, -17.7, -17.5, -17.3], "PBE0-D3(BJ)": [-17.5, -17.3, -17.1, -17.0], "r²SCAN-D4": [-17.7, -17.5, -17.3, -17.1], "range": [0.7, 0.5, 0.5, 0.4]}, "ωB97M-V_log10_chance_per_collision": [-8.6, -8.3, -8.1, -7.9], "ωB97M-V_limited_at_300_°C_by": "a saddle", "ωB97M-V_tunnelling_factor_at_the_highest_saddle": [1.6, 1.4, 1.2, 1.2]}, "doubts": ["Some of these results are doubtful; see the notes after them."], "notes_on_the_results": {"doubts": ["cyclo[NHSiH2NHSiH2] has an imaginary mode, of 164i cm⁻¹, which is counted as real. A lower structure may lie near."]}, "run_times": ["search over shapes, conformers and spins, with the learned potential OrbMol-v2, 2 runs (38 atoms): 230 to 324 s each on 16 vCPUs (AMD EPYC).", "ωB97X-D3(BJ) relaxations and vibrations, and single points in four functionals, in PySCF (38 atoms): 7,710 s on 16 vCPUs (AMD EPYC).", "search over shapes, conformers and spins, with the learned potential OrbMol-v2, 2 runs (10 atoms): 25 to 28 s each on 4 vCPUs (AMD EPYC).", "ωB97X-D3(BJ) relaxations and vibrations, and single points in four functionals, in PySCF (10 atoms): 187 s on 8 vCPUs (AMD EPYC).", "ωB97X-D3(BJ) relaxations and vibrations, and single points in four functionals, in PySCF (38 atoms): 4,549 s on 32 vCPUs (AMD EPYC).", "ωB97X-D3(BJ) relaxations and vibrations, and single points in four functionals, in PySCF (10 atoms): 95 s on 4 vCPUs (AMD EPYC).", "search for a reaction's path, with the learned potential OrbMol-v2 (48 atoms): 2,014 s on 16 vCPUs (Intel Xeon).", "ωB97X-D3(BJ) saddle search and vibrations, and single points in four functionals, in PySCF (48 atoms): 21,765 s on 32 vCPUs (Intel Xeon).", "ωB97X-D3(BJ) relaxation of a complex, its vibrations, and single points in four functionals, in PySCF, 2 runs (48 atoms): 13,385 to 17,294 s each on 32 vCPUs (AMD EPYC).", "search for a reaction's path, with the learned potential OrbMol-v2 (48 atoms): 2,857 s on 32 vCPUs (AMD EPYC)."]}